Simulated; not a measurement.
{"material": "Cmcm NiB(111) on P-31m CdAs₂O₆(10-11)", "family": "metals on semiconductors and insulators", "design": {"substrate": "CdAs2O6", "film": "NiB", "fit": 1}, "method": "One abrupt interface between two stoichiometric slabs in vacuum, at 0 K, with the film strained to the substrate. Indices are on the axes of each space group's standard setting. Each crystal was relaxed beforehand in r²SCAN+rVV10 in VASP. The learned potential PET-MAD ranked its faces and endings, and with D3 chose the arrangement, and but for magnetic metals and some other magnets set the film's thinning and inner displacements and each slab's far face, which DFT holds as they are. r²SCAN+rVV10 in our DFT code (PAW, 480 eV, dipole correction) relaxed up to 6 Å on each side of the interface, and the same atoms of each slab alone, for up to three pairs of endings. The values are those of the pair with the highest work of separation less the cost of its two cuts, which is the potential's less what the bare slabs gain in DFT. Band edges are those of the unstrained bulk crystals in HSE06, plus any spin–orbit shift from r²SCAN in VASP, lined up by the atoms' potentials in each slab's middle, and followed to the interface along any field there.", "check_against_measurements": {"summary": "The barriers were compared with published measurements on 249 pairs, whatever face was measured and with a pair's two barriers related by its measured gap, and were 0.45 eV off for electrons and 0.53 for holes (root mean square), with the largest misses on wide gaps. Their differences between two substrates under one metal beat predicting none, though for electrons only narrowly without the gaps of over 5 eV, but those between two metals on one substrate didn't: they were 0.44 eV off against 0.38, though 70% of those measured at 0.2 eV or more had the right sign. The works were compared with those of 62 pairs, mostly from liquid drops on ceramics or glass and then raised by 28% (the median by which the solid metals' calculated surface energies exceed their liquids' measured surface tensions), and were 0.76 J/m² too high on average, most of all on nitrides, SiC and diamond, and their differences were worse than predicting none (1.04 against 0.54 J/m²). The dipole is unchecked. Where two metals' barriers were calculated to differ by 0.65 eV or more, the measured difference was typically a third of that, so a ranking of metals is the calculation's, and may not hold in real contacts. The 25 electron barriers that were calculated at 0.6 eV or less, with 1.5 eV or more for holes, were 0.5 eV too low on average. About a fifth of the library was added after this comparison: most of its magnets, ordered alloys and semimetals, every crystal of over 24 atoms, and those with Pr, Nd or a noble gas. Eleven electron barriers with those metals, seven of them Cr's, were then 0.77 eV off, or 0.43 without Cr on BN, which was 2.2 eV too low. Three more were stopped unfinished.", "properties": {"electron barrier": {"bar": "missed, with an error in a change of substrate of 0.63 eV, against a bar of 0.40 and 1.31 for predicting no change", "least_change_taken_as_resolved": "0.65 eV"}, "hole barrier": {"bar": "missed, with an error in a change of substrate of 0.80 eV, against a bar of 0.40 and 1.71 for predicting no change", "least_change_taken_as_resolved": "0.8 eV"}}, "failed": {"a barrier's change between two metals on one substrate": "an error of 0.44 eV, against a bar of 0.40 and 0.38 for predicting no change", "work of separation": "an error in a change of 1.04 J/m², against a bar of 0.45 and 0.54 for predicting no change"}}, "known_limit": "Against measurements of liquid metals on crystals with a gap, this method's works of separation did worse than predicting no change. They are those of ideal, clean faces, and can be many times the measured ones, above all on diamond, SiC and nitrides.", "warnings": ["Nothing tests how far the two crystals would react in time, or whether this interface could be grown. Other faces, endings or oxygen contents can give very different values."], "caution": "Some of these results are doubtful; see the notes after them.", "substrate": {"formula": "CdAs2O6", "space_group": "P-31m", "lattice_lengths_A": [4.844, 4.844, 4.877], "face": "(10-11)", "cells_in_the_ending": 1, "outer_planes_before_relaxing": "O₂, AsO at 0.7 Å, CdO at 1.2 Å, As at 1.6 Å", "on_the_relaxed_bare_face": "each element's outermost atom lies at a depth of 0.0 Å for O, 0.7 Å for As and 1.0 Å for Cd", "hse06_gap_eV": 4.22, "r2scan_rvv10_gap_without_spin_orbit_coupling_eV": 3.05, "spin_orbit_coupling_included": true, "bare_ionisation_energy_eV": 9.31, "bare_electron_affinity_eV": 5.09}, "film": {"formula": "NiB", "space_group": "Cmcm", "lattice_lengths_A": [2.908, 7.304, 2.959], "face": "(111)", "cells_in_the_ending": 1, "outer_planes_before_relaxing": "NiB, NiB at 0.6 Å, NiB at 2.1 Å, NiB at 2.6 Å", "on_the_relaxed_bare_face": "each element's outermost atom lies at a depth of 0.0 Å for B and 0.2 Å for Ni", "note": "The lattice lengths are the unstrained crystal's, and the bare levels the strained film's.", "bare_work_function_eV": 5.39}, "fit": "4 cells of NiB(111) on 2 of CdAs₂O₆(10-11), with [11-2] along [1-210], in 62.3 Å² and 204 atoms; the film is strained by +2.4% and −3.4% in the plane and +0.7% along its normal", "values": {"electron_barrier_eV": 0.66, "hole_barrier_eV": 3.56, "work_of_separation_J_per_m2": 1.4, "shortest_distance_across_A": 1.32, "interface_dipole_eV": -0.35}, "standard_errors": {}, "definitions": {"electron_barrier_eV": "The substrate's conduction edge less the Fermi level.", "hole_barrier_eV": "The Fermi level less the substrate's valence edge.", "work_of_separation_J_per_m2": "The energy to part the interface into two relaxed slabs, with the film still strained.", "shortest_distance_across_A": "The shortest distance between an atom of the substrate and one of the film.", "interface_dipole_eV": "How far joining raises the film's levels against the substrate's, from where a common vacuum level puts them."}, "search": ["the learned potential PET-MAD, with D3's dispersion, relaxed 32 placings, and has a work of separation of 1.49 J/m² for this one", "CdAs₂O₆ ends, before relaxing and in one cell of its face, in O₂, AsO at 0.7 Å, CdO at 1.2 Å, As at 1.6 Å", "NiB ends, before relaxing and in one cell of its face, in NiB, NiB at 0.6 Å, NiB at 2.1 Å, NiB at 2.6 Å"], "other_endings": [], "bonding": "shortest distance across 1.32 Å (B–O, the film's atom first); contacts within 1.17 times their covalent radii and 0.7 Å of both atoms' shortest: B–O 3.2 per nm² at 1.32–1.36 Å, Ni–O 3.2 per nm² at 2.01–2.06 Å, B–As 1.6 per nm² at 2.19 Å", "structure": {"cell_A": [[4.844, 0.0, 0.0], [0.0, 12.866, 0.0], [0.0, 0.0, 44.8]], "symbols": "O O As O Cd O As O O O O As O Cd O As O O O O As O Cd O As O O O O As O Cd O As O O O O As O Cd O As O O O O As O Cd O As O O O O As O Cd O As O O O O As O Cd O As O O O O As O Cd O As O O O O As O Cd O As O O O O As O Cd O As O O O O As O Cd O As O O B Ni Ni B B Ni Ni B B Ni Ni B B Ni Ni B B Ni Ni B B Ni Ni B B Ni Ni B B Ni Ni B B Ni Ni B B Ni Ni B B Ni Ni B B Ni Ni B B Ni Ni B B Ni Ni B B Ni Ni B B Ni Ni B B Ni Ni B B Ni Ni B B Ni Ni B B Ni Ni B B Ni Ni B B Ni Ni B B Ni Ni B B Ni Ni B", "substrate_atoms": 108, "positions_from_the_learned_potential_A": [[3.36, 2.79, 7.07], [4.36, 0.32, 7.08], [4.74, 1.81, 7.75], [0.87, 3.44, 7.73], [0.16, 5.67, 8.07], [1.54, 1.26, 8.38], [2.4, 2.89, 8.57], [3.03, 4.58, 8.98], [3.89, 1.98, 9.28], [0.91, 5.59, 10.2], [1.77, 3.04, 10.3], [2.43, 4.7, 10.72], [3.33, 6.26, 11.0], [0.02, 1.94, 11.32], [3.93, 4.03, 11.52], [4.84, 5.6, 11.8], [3.02, 0.85, 12.19], [1.51, 4.7, 12.33], [0.91, 1.88, 13.38], [4.24, 5.73, 13.52], [2.42, 0.99, 13.91], [3.33, 2.56, 14.17], [2.42, 4.66, 14.44], [3.93, 0.33, 14.71], [0.0, 1.9, 14.97], [0.6, 3.59, 15.37], [1.51, 1.01, 15.51], [3.33, 4.61, 16.56], [4.24, 2.03, 16.7], [4.84, 3.72, 17.09], [0.91, 5.29, 17.35], [2.42, 0.96, 17.62], [1.51, 3.06, 17.9], [2.42, 4.63, 18.15], [3.02, 6.32, 18.55], [3.93, 3.74, 18.69], [3.33, 0.92, 19.74], [1.82, 4.77, 19.88], [4.84, 0.01, 20.25], [0.92, 1.59, 20.55], [0.06, 3.71, 20.76], [3.94, 5.78, 21.05], [2.43, 0.92, 21.32], [3.14, 2.63, 21.67], [3.93, 12.85, 21.82], [1.33, 3.6, 23.36], [1.92, 1.07, 23.04], [2.86, 2.7, 23.43], [3.76, 4.31, 23.7], [0.18, 12.71, 23.7], [4.09, 1.81, 24.17], [0.3, 3.84, 24.89], [0.96, 5.49, 25.24], [2.36, 2.96, 25.74], [0.94, 9.22, 7.07], [1.93, 6.75, 7.08], [2.32, 8.25, 7.75], [3.29, 9.87, 7.73], [2.58, 12.1, 8.07], [3.96, 7.69, 8.38], [4.82, 9.32, 8.57], [0.61, 11.01, 8.98], [1.47, 8.41, 9.28], [3.33, 12.02, 10.2], [4.2, 9.48, 10.3], [0.0, 11.13, 10.72], [0.91, 12.7, 11.0], [2.44, 8.37, 11.32], [1.51, 10.46, 11.52], [2.42, 12.03, 11.8], [0.6, 7.28, 12.19], [3.93, 11.14, 12.33], [3.33, 8.31, 13.38], [1.82, 12.17, 13.52], [4.84, 7.42, 13.91], [0.91, 8.99, 14.17], [4.84, 11.09, 14.44], [1.51, 6.76, 14.71], [2.42, 8.33, 14.97], [3.02, 10.02, 15.37], [3.93, 7.44, 15.51], [0.91, 11.05, 16.56], [1.82, 8.47, 16.7], [2.42, 10.16, 17.09], [3.33, 11.73, 17.35], [4.84, 7.4, 17.62], [3.93, 9.5, 17.9], [0.0, 11.07, 18.15], [0.6, 12.76, 18.55], [1.51, 10.18, 18.69], [0.91, 7.35, 19.74], [4.23, 11.19, 19.88], [2.43, 6.46, 20.26], [3.33, 8.04, 20.56], [2.41, 10.12, 20.82], [1.51, 12.21, 21.09], [0.0, 7.36, 21.33], [0.59, 9.04, 21.82], [1.52, 6.46, 21.86], [3.31, 10.05, 23.21], [4.22, 7.41, 23.06], [4.84, 9.06, 23.58], [0.87, 10.6, 23.98], [2.51, 6.22, 23.87], [1.53, 8.31, 24.31], [2.4, 9.78, 24.79], [0.56, 12.84, 25.86], [3.98, 8.82, 25.17], [1.94, 3.56, 37.73], [2.81, 8.05, 37.53], [2.83, 5.5, 37.24], [3.61, 3.56, 37.3], [1.25, 5.54, 35.84], [2.04, 3.55, 35.6], [2.06, 7.43, 35.2], [2.86, 5.49, 35.1], [2.92, 4.23, 33.8], [1.29, 5.48, 33.66], [3.75, 6.16, 33.25], [2.12, 7.41, 33.09], [2.2, 6.17, 31.8], [2.99, 4.21, 31.64], [0.61, 4.89, 31.23], [3.8, 6.13, 31.1], [3.88, 4.88, 29.82], [2.27, 6.15, 29.59], [2.29, 3.58, 29.29], [0.66, 4.87, 29.07], [3.06, 6.79, 27.57], [3.86, 4.9, 27.76], [1.41, 5.55, 27.22], [2.32, 3.58, 26.91], [4.36, 6.78, 37.73], [0.39, 11.27, 37.53], [0.41, 8.72, 37.24], [1.18, 6.77, 37.3], [3.67, 8.75, 35.84], [4.47, 6.77, 35.6], [4.48, 10.65, 35.2], [0.44, 8.71, 35.1], [0.5, 7.45, 33.8], [3.71, 8.7, 33.66], [1.33, 9.37, 33.25], [4.54, 10.63, 33.09], [4.62, 9.38, 31.8], [0.57, 7.42, 31.64], [3.04, 8.09, 31.2], [1.38, 9.34, 31.07], [1.47, 8.08, 29.78], [4.68, 9.35, 29.6], [4.7, 6.81, 29.33], [3.08, 8.07, 28.98], [0.69, 10.02, 27.64], [1.44, 8.08, 27.69], [3.91, 8.75, 27.21], [4.73, 6.82, 27.23], [1.94, 10.0, 37.73], [2.81, 1.62, 37.53], [2.83, 11.94, 37.24], [3.61, 9.99, 37.3], [1.25, 11.97, 35.84], [2.04, 9.99, 35.6], [2.06, 1.0, 35.2], [2.86, 11.92, 35.1], [2.92, 10.67, 33.8], [1.29, 11.92, 33.66], [3.75, 12.59, 33.25], [2.12, 0.98, 33.09], [2.2, 12.6, 31.8], [2.99, 10.64, 31.64], [0.61, 11.3, 31.23], [3.83, 12.56, 31.1], [3.88, 11.28, 29.82], [2.28, 12.56, 29.71], [2.26, 10.0, 29.28], [0.65, 11.25, 29.06], [3.16, 0.38, 27.72], [3.84, 11.27, 27.76], [1.52, 11.98, 27.42], [2.28, 10.11, 26.91], [4.36, 0.35, 37.73], [0.39, 4.84, 37.53], [0.41, 2.29, 37.24], [1.18, 0.34, 37.3], [3.67, 2.32, 35.84], [4.47, 0.34, 35.6], [4.48, 4.21, 35.2], [0.44, 2.27, 35.1], [0.5, 1.02, 33.8], [3.71, 2.27, 33.66], [1.33, 2.94, 33.25], [4.54, 4.2, 33.09], [4.62, 2.95, 31.8], [0.57, 0.99, 31.64], [3.04, 1.66, 31.23], [1.4, 2.92, 31.1], [1.47, 1.65, 29.82], [4.69, 2.93, 29.7], [4.72, 0.33, 29.26], [3.1, 1.6, 29.07], [0.69, 3.61, 27.82], [1.49, 1.69, 27.8], [3.96, 2.33, 27.42], [4.66, 0.41, 26.84]], "relaxed_positions_A": [[3.36, 2.79, 7.07], [4.36, 0.32, 7.08], [4.74, 1.81, 7.75], [0.87, 3.44, 7.73], [0.16, 5.67, 8.07], [1.54, 1.26, 8.38], [2.4, 2.89, 8.57], [3.03, 4.58, 8.98], [3.89, 1.98, 9.28], [0.91, 5.59, 10.2], [1.77, 3.04, 10.3], [2.43, 4.7, 10.72], [3.33, 6.26, 11.0], [0.02, 1.94, 11.32], [3.93, 4.03, 11.52], [4.84, 5.6, 11.8], [3.02, 0.85, 12.19], [1.51, 4.7, 12.33], [0.91, 1.88, 13.38], [4.24, 5.73, 13.52], [2.42, 0.99, 13.91], [3.33, 2.56, 14.17], [2.42, 4.66, 14.44], [3.93, 0.33, 14.71], [0.0, 1.9, 14.97], [0.6, 3.59, 15.37], [1.51, 1.01, 15.51], [3.33, 4.61, 16.56], [4.24, 2.03, 16.7], [4.84, 3.72, 17.09], [0.91, 5.29, 17.35], [2.42, 0.96, 17.62], [1.51, 3.06, 17.9], [2.42, 4.63, 18.15], [3.02, 6.32, 18.55], [3.93, 3.74, 18.69], [3.33, 0.92, 19.74], [1.81, 4.77, 19.88], [4.84, 0.02, 20.25], [0.91, 1.6, 20.55], [0.08, 3.72, 20.93], [3.94, 5.8, 21.04], [2.42, 0.96, 21.34], [3.09, 2.64, 21.69], [3.91, 12.85, 21.82], [1.19, 3.64, 23.18], [1.9, 1.08, 23.06], [2.73, 2.75, 23.49], [3.63, 4.36, 23.62], [0.11, 12.78, 23.73], [4.06, 1.91, 24.16], [0.22, 3.9, 24.77], [0.96, 5.5, 25.14], [2.07, 2.96, 25.38], [0.94, 9.22, 7.07], [1.93, 6.75, 7.08], [2.32, 8.25, 7.75], [3.29, 9.87, 7.73], [2.58, 12.1, 8.07], [3.96, 7.69, 8.38], [4.82, 9.32, 8.57], [0.61, 11.01, 8.98], [1.47, 8.41, 9.28], [3.33, 12.02, 10.2], [4.2, 9.48, 10.3], [0.0, 11.13, 10.72], [0.91, 12.7, 11.0], [2.44, 8.37, 11.32], [1.51, 10.46, 11.52], [2.42, 12.03, 11.8], [0.6, 7.28, 12.19], [3.93, 11.14, 12.33], [3.33, 8.31, 13.38], [1.82, 12.17, 13.52], [4.84, 7.42, 13.91], [0.91, 8.99, 14.17], [4.84, 11.09, 14.44], [1.51, 6.76, 14.71], [2.42, 8.33, 14.97], [3.02, 10.02, 15.37], [3.93, 7.44, 15.51], [0.91, 11.05, 16.56], [1.82, 8.47, 16.7], [2.42, 10.16, 17.09], [3.33, 11.73, 17.35], [4.84, 7.4, 17.62], [3.93, 9.5, 17.9], [0.0, 11.07, 18.15], [0.6, 12.76, 18.55], [1.51, 10.18, 18.69], [0.91, 7.35, 19.74], [4.24, 11.2, 19.87], [2.42, 6.45, 20.26], [3.32, 8.04, 20.53], [2.43, 10.14, 20.87], [1.49, 12.24, 21.1], [-0.01, 7.37, 21.31], [0.58, 9.05, 21.78], [1.5, 6.47, 21.84], [3.31, 10.09, 23.15], [4.23, 7.45, 23.02], [4.84, 9.1, 23.54], [0.86, 10.64, 23.91], [2.51, 6.29, 23.86], [1.52, 8.35, 24.26], [2.4, 9.82, 24.74], [0.62, 12.89, 25.83], [3.96, 8.84, 25.1], [1.97, 3.46, 37.7], [2.84, 7.95, 37.5], [2.86, 5.4, 37.21], [3.64, 3.45, 37.26], [1.28, 5.43, 35.8], [2.07, 3.45, 35.56], [2.09, 7.32, 35.16], [2.89, 5.38, 35.06], [2.95, 4.13, 33.76], [1.32, 5.38, 33.62], [3.78, 6.05, 33.21], [2.15, 7.31, 33.05], [2.23, 6.06, 31.76], [3.02, 4.1, 31.6], [0.64, 4.79, 31.17], [3.82, 6.03, 31.02], [3.91, 4.77, 29.73], [2.28, 6.02, 29.49], [2.33, 3.46, 29.26], [0.68, 4.74, 28.95], [3.06, 6.7, 27.47], [3.86, 4.78, 27.64], [1.43, 5.46, 27.09], [2.27, 3.3, 26.68], [4.39, 6.67, 37.7], [0.42, 11.16, 37.5], [0.44, 8.61, 37.21], [1.21, 6.67, 37.26], [3.7, 8.65, 35.8], [4.5, 6.66, 35.56], [4.51, 10.54, 35.16], [0.47, 8.6, 35.06], [0.53, 7.34, 33.76], [3.74, 8.59, 33.62], [1.36, 9.27, 33.21], [4.57, 10.52, 33.05], [4.65, 9.28, 31.76], [0.6, 7.32, 31.6], [3.06, 7.98, 31.18], [1.41, 9.23, 31.02], [1.49, 7.97, 29.75], [4.69, 9.23, 29.55], [4.73, 6.7, 29.25], [3.09, 7.94, 28.91], [0.67, 9.94, 27.6], [1.42, 8.0, 27.64], [3.88, 8.68, 27.16], [4.73, 6.73, 27.15], [1.97, 9.89, 37.7], [2.84, 1.51, 37.5], [2.86, 11.83, 37.21], [3.64, 9.88, 37.26], [1.28, 11.86, 35.8], [2.07, 9.88, 35.56], [2.09, 0.89, 35.16], [2.89, 11.82, 35.06], [2.95, 10.56, 33.76], [1.32, 11.81, 33.62], [3.78, 12.48, 33.21], [2.15, 0.87, 33.05], [2.23, 12.49, 31.76], [3.02, 10.53, 31.6], [0.64, 11.19, 31.2], [3.86, 12.46, 31.05], [3.91, 11.18, 29.79], [2.3, 12.45, 29.64], [2.29, 9.88, 29.25], [0.67, 11.15, 29.03], [3.15, 0.29, 27.66], [3.84, 11.18, 27.74], [1.51, 11.89, 27.37], [2.26, 10.02, 26.92], [4.39, 0.24, 37.7], [0.42, 4.73, 37.5], [0.44, 2.18, 37.21], [1.21, 0.23, 37.26], [3.7, 2.21, 35.8], [4.5, 0.23, 35.56], [4.51, 4.11, 35.16], [0.47, 2.17, 35.06], [0.53, 0.91, 33.76], [3.74, 2.16, 33.62], [1.36, 2.83, 33.21], [4.57, 4.09, 33.05], [4.65, 2.84, 31.76], [0.6, 0.88, 31.6], [3.06, 1.56, 31.19], [1.43, 2.83, 31.05], [1.48, 1.54, 29.77], [4.72, 2.82, 29.64], [4.75, 0.23, 29.2], [3.11, 1.5, 29.03], [0.76, 3.52, 27.69], [1.5, 1.58, 27.74], [3.93, 2.24, 27.37], [4.64, 0.32, 26.82]], "largest_force_eV_per_A": 0.184}, "notes_on_the_results": {"warnings": ["The joined cell has rearranged, moving an atom of O in CdAs₂O₆ by 2.8 Å, and another search could end elsewhere.", "The crystals have begun to react or mix, and the values include that. These atoms have lost at least half of their shortest bonds to their own crystal, and are bonded to the other: 1 O of CdAs₂O₆ (from As to B)."]}, "run_times": ["structure search with the learned potential PET-MAD and D3 (204 atoms): 892 s on 16 vCPUs (AMD EPYC).", "r²SCAN+rVV10 potentials and edges of a bulk crystal in our DFT code (9 atoms): 6 s on 16 vCPUs (AMD EPYC).", "HSE06 band edges of a bulk crystal in our DFT code (9 atoms): 12 s on 16 vCPUs (AMD EPYC).", "r²SCAN+rVV10 relaxation of a slab in our DFT code, 3 runs (96 to 204 atoms): 136 to 2,750 s each on 16 vCPUs (Intel Xeon).", "r²SCAN+rVV10 single point of a slab in our DFT code (204 atoms): 398 s on 60 vCPUs (Intel Xeon).", "r²SCAN+rVV10 single point of a slab in our DFT code, 2 runs (96 to 108 atoms): 189 to 272 s each on 16 vCPUs (Intel Xeon)."]}